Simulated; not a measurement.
{"film": "amorphous In–Ga oxide (In:Ga = 2:1)", "defect": "one added F", "series": "Added F atoms in amorphous In–Ga oxide (In:Ga = 2:1), from site to site", "method": "Plane-wave PAW DFT in our DFT code, at the one k-point (¼, ¼, ¼) and at the film's own fixed lattice. r²SCAN found the structures, with the middle of a smooth cutoff at 330 eV in the searches and then at 540 eV. HSE06, DD-PBE0 and HISS are single points at those structures, at 510 eV. DD-PBE0 has 1/ε∞ = 0.259 of exact exchange, by the film's calculated ε∞, and HISS is a double range-separated hybrid. An even number of electrons was relaxed without spin, and then tested for a lower magnetic state in r²SCAN, but not in the hybrids. \"HSE06, relaxed\" is no single point, but has each structure converged again in HSE06. At each charge DFT relaxed starting structures about the site. Where a first round of those gave a form of the wanted sort, with an even number of electrons, a learned potential proposed more. The lowest form of that sort was taken, which needn't be the lowest in the cell. Where hops were searched, it then settled, step by step, into any lower minimum that it reaches with its charge kept, either over less than 0.2 eV or, if that minimum is no hop away, by a way no higher than its lowest hop. The film wasn't annealed about it. Only the ion F⁻ was searched, between the film's atoms or in the place of an O that it pushes out. The first starts lay within about 3.5 Å of the chosen O, and were followed wherever they relaxed to. A hop moves the defect by over 1.5 Å, or changes which anions are bonded to each other. It keeps its charge all the way, and in r²SCAN has a barrier back of at least 0.15 eV. Ways on which the charge leaves for a band weren't aimed at, and don't count. A move of under 2.5 Å counts only if the ion both loses a metal and gains one. Changing places with an O was hardly searched. A hop may only cross the void that it's in, and leaving that can take several times as much, so the lowest doesn't show how mobile it is. A hop's barrier is r²SCAN's highest saddle over the start, with no zero-point energy or correction for images. Where it has several, those within 0.1 eV of that one were tested too, and some lower ones, as where its prefactor is large. Its rate adds the waiting time over any of them that lengthens the wait by a quarter or more in some method. An untested one may still be the slowest. A rate is along that one way, and counts no time in any minimum but the start. A hop's end may fall further. A single hop may be undone, so these aren't the activation energies of diffusion. Climbing-image nudged elastic bands (NEBs) ran towards the likeliest neighbouring minima. A saddle was sought at each hump, and any that converged was relaxed down both sides, until saddles, or NEBs with no hump, joined the two ends, or a few rounds had run. The lowest hops found are given, with each sort of end in turn. Rates are from harmonic transition-state theory with quantum modes and no thermal expansion, times Skodje and Truhlar's tunnelling factor for a parabolic barrier. A prefactor is one saddle's rate divided by exp(−barrier/kT), so it includes the zero-point energy, which the barrier leaves out. Every method's rate has r²SCAN's prefactor, in which any other mode within 15 cm⁻¹ of zero counts as 15. The modes are the whole cell's, at the lower cutoff. Structures and charges are r²SCAN's. A way that was still unjoined after a few rounds of NEBs was dropped, unless those put it under every joined hop, in which case more were run. In, Ga and Zn count as bonded to O, F or N within 2.65, 2.35 and 2.5 Å, and to Cl within 0.35 more. Two anions are bonded within 2.1 Å, or 2.3 with Cl. A metal's count of O leaves out an added O₂. Its bond to O is broken or made if it passes that length by 0.15 Å on both sides.", "film's_making": "The film is modelled by 8 cubic, periodic and stoichiometric cells of 180 atoms, with no surface and no hydrogen of their own. A learned potential cooled each from a melt, at 10 K/ps from 1,900 to 700 K, at no pressure. r²SCAN relaxed the cells to zero pressure, though a cube keeps a shear stress of about 1 GPa, and aged them: it put a vacancy (neutral, and +2) or a proton at each O, or a hydride beside each metal atom, relaxed, undid that and relaxed again, and kept any form that was over 0.04 eV lower with no O–O or metal–metal bond. A wider search can still find lower ones. A sputtered or ALD film isn't made so, and its structure may differ.", "known_errors": "At 14 sites of seven such defects in two compositions, r²SCAN's search was repeated with about twice the starts and paths. Two, of F and Cl in an O's place, found lower starts and hadn't ended. Of the others' 14 lowest barriers, eight stayed within 0.05 eV, and six fell, by 3 to 23%, so a lower hop is often missed. Converged again in cells four times as large, in r²SCAN at the lower cutoff, 13 barriers moved by 0.06 eV (root mean square; 4% of their mean), and one of them by about 20%. Another, which moves 26 atoms, didn't converge there. At the same structures, 94 r²SCAN barriers, none of them O₂'s, differed in VASP by 0.05 eV (root mean square; 4% of their mean), and the oxide ion's by 9%. Against the RPA at the same structures, 131 barriers of F, Cl, N₂ and the oxide ion differed by 8% in r²SCAN, 4% in HSE06, 5% in DD-PBE0 and 14% in HISS (root mean squares, over their mean of 1.3 eV). These defects' prefactors weren't tested, and nor was the harmonic approximation.", "lab_check": "We know of no measured barrier or rate that is surely this defect's, so these values are unchecked.", "cell": {"atoms": "In48 Ga24 O108", "side_Å": 13.25, "film's_density_g/cm³": 6.44}, "site": "cell 1, site 134, an O that was chosen at random, apart from its cell's others", "charges": [{"charge": "−1", "start": {"it_is": "a fluoride ion", "its_anions": [{"atom": "F", "its_metals_(and_how_many_O_each_has)": "In at 2.13 Å (4 O), In at 2.25 Å (5 O), In at 2.45 Å (4 O)", "Bader_charge_e": -0.81}]}, "search": "21 relaxations at neighbouring places, 27 NEBs and 24 saddles, some of which may be the same", "hops": [{"hop": "F moves to another place", "its_move_Å": 2.94, "its_metals": {"kept": "In", "lost": "In2", "gained": "In"}, "saddles_on_the_way": 4, "film's_change": {"furthest_move": "F by 2.94 Å", "move_over_0.5_Å": "1 F, 4 O and 1 In", "bonds_broken": "3 In–O and 1 Ga–O", "bonds_made": "4 In–O and 1 Ga–O"}, "saddle": {"its_unstable_mode_moves_most": "F", "its_anions": [{"atom": "F", "its_metals_(and_how_many_O_each_has)": "In at 2.15 Å (4 O), In at 2.18 Å (6 O), In at 2.63 Å (5 O)", "Bader_charge_e": -0.81}], "atoms_within_3.5_Å_of_the_moving_F_xyz": "F 0.00 0.00 0.00; In -1.85 0.23 1.09; In 1.93 0.79 -0.67; O -0.35 -0.14 2.48; O 1.34 -0.67 -2.05; In 1.06 -1.54 1.84; O -2.49 0.18 -0.91; O 0.37 2.03 -1.90; O 2.47 -0.06 1.34; In -0.27 0.30 -2.87; O -1.53 -2.81 -0.05; O 1.54 -2.93 0.31", "imaginary_wavenumber_cm⁻¹": 84}, "end": {"it_is": "a fluoride ion", "its_anions": [{"atom": "F", "its_metals_(and_how_many_O_each_has)": "In at 2.22 Å (6 O), In at 2.22 Å (4 O)", "Bader_charge_e": -0.81}]}, "end_over_the_start_eV": {"r²SCAN": 0.01, "HSE06": -0.01, "DD-PBE0": -0.01, "HISS": -0.04, "HSE06, relaxed": -0.02}, "barrier_eV": {"r²SCAN": 0.87, "HSE06": 0.87, "DD-PBE0": 0.86, "HISS": 0.85, "HSE06, relaxed": 0.86}, "barrier's_range_across_methods": {"eV": 0.02, "percent_of_their_mean": 2}, "zero-point_change_eV": 0.02, "other_saddles_that_slow_it": [{"over_r²SCAN's_highest_eV": {"r²SCAN": -0.03, "HSE06": -0.04, "DD-PBE0": -0.04, "HISS": -0.05}, "imaginary_wavenumber_cm⁻¹": 69, "zero-point_change_eV": 0.01, "prefactor_THz": {"100 °C": 2.7, "250 °C": 3.1, "400 °C": 3.2}}], "rates": {"100 °C": {"prefactor_THz": 1.9, "log10_of_the_rate_per_second": {"r²SCAN": 0.4, "HSE06": 0.5, "DD-PBE0": 0.5, "HISS": 0.7, "HSE06, relaxed": 0.6}, "range_in_decades": 0.3}, "250 °C": {"prefactor_THz": 2.1, "log10_of_the_rate_per_second": {"r²SCAN": 3.8, "HSE06": 3.9, "DD-PBE0": 3.9, "HISS": 4.0, "HSE06, relaxed": 4.0}, "range_in_decades": 0.2}, "400 °C": {"prefactor_THz": 2.2, "log10_of_the_rate_per_second": {"r²SCAN": 5.7, "HSE06": 5.7, "DD-PBE0": 5.7, "HISS": 5.9, "HSE06, relaxed": 5.8}, "range_in_decades": 0.2}}, "notes": ["Its rates count the other saddle given too, while the barrier and the prefactor beside them are those of r²SCAN's highest alone. A height over it is from single points at both saddles, as the search left them, with spin tested only at a narrow gap. Relaxed HSE06 takes HSE06's."]}, {"hop": "F moves to another place", "its_move_Å": 3.42, "its_metals": {"kept": "In", "lost": "In2", "gained": "In3"}, "saddles_on_the_way": 1, "film's_change": {"furthest_move": "F by 3.42 Å", "move_over_0.5_Å": "1 F and 6 O", "bonds_broken": "4 In–O and 1 Ga–O", "bonds_made": "4 In–O and 1 Ga–O"}, "saddle": {"its_unstable_mode_moves_most": "F", "its_anions": [{"atom": "F", "its_metals_(and_how_many_O_each_has)": "In at 2.08 Å (5 O), In at 2.09 Å (5 O), In at 2.37 Å (6 O)", "Bader_charge_e": -0.8}], "atoms_within_3.5_Å_of_the_moving_F_xyz": "F 0.00 0.00 0.00; In -0.65 1.94 0.38; In 0.85 -1.54 -1.13; In -0.84 -1.52 1.62; O -1.65 0.47 1.66; O 1.31 -1.80 0.93; O 1.72 0.25 -1.88; O -1.11 1.63 -1.76; O -1.19 -2.47 -0.38; In 2.09 -0.11 1.98; O 0.40 2.14 2.21; O 0.39 -0.49 3.19; O 0.87 3.12 -0.44", "imaginary_wavenumber_cm⁻¹": 108}, "end": {"it_is": "a fluoride ion", "its_anions": [{"atom": "F", "its_metals_(and_how_many_O_each_has)": "In at 2.08 Å (5 O), In at 2.15 Å (5 O), In at 2.36 Å (5 O), In at 2.60 Å (6 O)", "Bader_charge_e": -0.81}]}, "end_over_the_start_eV": {"r²SCAN": 0.76, "HSE06": 0.83, "DD-PBE0": 0.83, "HISS": 0.86, "HSE06, relaxed": 0.83}, "barrier_eV": {"r²SCAN": 1.32, "HSE06": 1.27, "DD-PBE0": 1.26, "HISS": 1.17, "HSE06, relaxed": 1.24}, "barrier's_range_across_methods": {"eV": 0.15, "percent_of_their_mean": 12}, "zero-point_change_eV": 0.02, "rates": {"100 °C": {"prefactor_THz": 8.4, "log10_of_the_rate_per_second": {"r²SCAN": -5.0, "HSE06": -4.2, "DD-PBE0": -4.1, "HISS": -2.9, "HSE06, relaxed": -3.9}, "range_in_decades": 2.0}, "250 °C": {"prefactor_THz": 10.0, "log10_of_the_rate_per_second": {"r²SCAN": 0.3, "HSE06": 0.8, "DD-PBE0": 0.9, "HISS": 1.7, "HSE06, relaxed": 1.0}, "range_in_decades": 1.4}, "400 °C": {"prefactor_THz": 11.0, "log10_of_the_rate_per_second": {"r²SCAN": 3.1, "HSE06": 3.6, "DD-PBE0": 3.6, "HISS": 4.3, "HSE06, relaxed": 3.8}, "range_in_decades": 1.1}}}], "barriers_of_the_other_hops_that_were_found,_in_r²SCAN_at_the_lower_cutoff_eV": [1.68, 1.71, 1.72, 2.41], "notes": ["r²SCAN's search also met a minimum 0.15 eV under the start, with the defect 3.7 Å away and 5 of the atoms moved by over 0.5 Å."]}], "note_on_the_runs": "A run of rough relaxations has up to four, with the time of all and the steps of the longest.", "run_times": ["rough r²SCAN relaxations of a search, in our DFT code, 6 runs (181 atoms): 232 to 1,374 s each on 4 vCPUs (AMD EPYC, AMD EPYC 9755, Intel Xeon).", "rough r²SCAN bands, with their saddles and descents, in our DFT code, 27 runs (181 atoms): 723 to 10,265 s each on 4 vCPUs (AMD EPYC, Intel Xeon).", "r²SCAN saddle search and single point, in our DFT code, 2 runs (181 atoms): 346 to 406 s each on 8 vCPUs (AMD EPYC 9755).", "single points in HSE06, DD-PBE0, HISS, with the search for lower states, in our DFT code, 4 runs (181 atoms): 40 to 44 s each on one H100.", "HSE06 saddle search and single point, in our DFT code, 2 runs (181 atoms): 32 to 33 s each on one H100.", "r²SCAN relaxation and single point, in our DFT code, 2 runs (181 atoms): 501 to 657 s each on 8 vCPUs (Intel Xeon).", "HSE06 relaxation and single point, in our DFT code, 2 runs (181 atoms): 23 to 28 s each on one H100.", "the whole cell's rough r²SCAN force constants, by finite differences, in our DFT code, 4 runs (181 atoms): 230 to 264 s each on one H100.", "single points in r²SCAN, HSE06, DD-PBE0, HISS, with the search for lower states, in our DFT code, 2 runs (181 atoms): 42 to 66 s each on one H100."]}